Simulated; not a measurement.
{"formula": "Y3PdGa5", "space_group": "P-62m", "property": "Bader charges", "method": {"name": "r²SCAN, with Bader's analysis of the density", "program": "our DFT code", "known_error": "In our tests on over 100 crystals, our DFT code's and VASP's mean charges of an element differed by 0.01 e in the median, and by about 0.3 e at most, in perchlorates, where our DFT code's match a calculation with all the electrons."}, "notes": ["Sites are numbered by element in the order of the structure's list, and are given only where an element's atoms differ by 0.05 e or more.", "A Bader charge is not an oxidation state: in a salt it's usually smaller, and in an alloy it also counts how the atoms share the space.", "Our own script averages the atoms' charges, and gives any maximum of the density on a bond between two like atoms of a non-metal or metalloid to those atoms.", "Electrons between the atoms, as in an electride, count as an atom's unless the density has a maximum there."], "values": {"mean_charges_e": {"Y": 1.59, "Pd": -1.21, "Ga": -0.71}, "charges_of_unlike_sites_e": {"Ga1": -1.29, "Ga2": -0.32}, "mean_basin_volumes_Å3": {"Y": 16.0, "Pd": 22.3, "Ga": 21.4}}, "structure": {"cell": {"a": 6.918, "c": 4.283}, "sites": [["Y", "3f", 0.4158, 0, 0], ["Pd", "1a", 0, 0, 0], ["Ga", "2d", "1/3", "2/3", 0.5], ["Ga", "3g", 0.7591, 0, 0.5]], "relaxed_in": "r²SCAN", "starting_structure": "a guess, made by putting other elements into another crystal's structure, and relaxing or resizing it with learned potentials"}, "ground_state": {"method": "r²SCAN", "program": "our DFT code", "energy_above_hull_meV_per_atom": 2, "magnetic_order": "none"}, "run_times": {"this_property": ["Our DFT code, r²SCAN single point with Bader charges (9 atoms, 588 k-points): 29 s on 4 vCPUs (AMD EPYC)."]}}